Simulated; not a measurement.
{"reaction": "Co(acac)2 + Si2H6 → Co(SiH3)(acac) + SiH3OC(CH3)(CHC(CH3)(O))", "what": "Silylation in the gas: acac on Co changes places with SiH3 on the Si of Si2H6.", "abbreviations": {"acac": "acetylacetonate, C5H7O2"}, "about": "One reaction of two uncharged molecules in the gas. The first is a precursor for atomic layer or chemical vapour deposition, a fragment of one or the product of its earlier exchanges, and the other a co-reactant, etchant, by-product or radical that it may meet. Such reactions run where doses overlap, and are only analogues of those on a surface. The reaction was listed by rule, so the same pair may react faster in another way, and its molecules may never have been made. Each is taken as a monomer, though some, such as BH3 and many of Al's, dimerise. Formulas show which atoms are joined, and no multiple bonds.", "method": {"program": "PySCF 2.15.1, in Gaussian basis sets with density fitting. Elements beyond Kr have scalar-relativistic core potentials, and lighter ones no relativity.", "search": "The learned potential OrbMol-v2 searched each molecule's shapes, conformers and spins. It sought the path from random guesses with the bonds half made, and by drawing the free molecules together, and followed each saddle down on both sides. Isomers of one complex are taken to interconvert freely.", "structures": "The lowest few forms of each molecule and the lowest path's saddles were relaxed in ωB97X-D3(BJ), in def2-TZVP with def2-SVP on C and H. So were that path's intermediates, and the reactants' complex and the deepest one where the potential binds them by over 34 kJ/mol, in one whole spin. That functional also gave the harmonic vibrations (by finite differences), the dipoles, the Mayer bond orders and the Hirshfeld charges, whose free atoms are spherical, spin-restricted Hartree–Fock ones.", "energies": "Single points on those structures in def2-TZVPD, with no counterpoise correction. ωB97M-V is the main method, and each molecule has the spin that is lowest in it. Open shells are unrestricted, and so is a singlet saddle, pair's complex or molecule with a partly filled d shell, where ωB97X-D3(BJ) finds that lower. Those states were tested for stability only in that functional, from which the others start. The d⁰ molecules of Cr, Ru and Os were tested too, unless a doubt says otherwise, but are taken as open shells only where all four functionals prefer that by 8 kJ/mol or more, since exact exchange favours it. Other singlet molecules are restricted and untested. r²SCAN has no exact exchange, and usually puts barriers too low. Spin–orbit coupling is left out, but for the levels of free O, OH and halogen atoms, which are from separate first-order PBE0 runs in our DFT code.", "thermal_terms": "Ideal gases at 1 bar, of rigid rotors with unscaled harmonic vibrations, each in one conformer. The entropy of modes under about 100 cm⁻¹ is damped by Grimme's formula. All the methods share these terms.", "rates": "Transition-state theory from the free reactants over each saddle, with Eckart's tunnelling. That is in series with their meeting, as hard spheres 5 Å across, and with the products' parting, by detailed balance with such a meeting (or for a single product, with its falling apart at kT/h). They're forward rates, in the limit of high pressure, with any complex in a steady state. An error of 10 kJ/mol changes one eightfold at 300 °C. The shared entropies' error can be tenfold too, and isn't in the spread."}, "known_errors": ["Against measurements on small molecules, ωB97M-V missed three of our five marks. Its reaction enthalpies are off by 7 kJ/mol on average (8%) in 27 cases with no transition metal, which passed, and by 20 (24%) in 14 with one, which missed. Its 16 rates of abstraction are off threefold on average, which passed. Its 12 other rates are off twentyfold, and their changes between like cases by 106%, which missed. The worst are its only two of transition metals: Ti(NMe2)4 with NH3 is ten million times too slow, for no known reason, and Fe(CO)4 with H2, which changes spin, 20,000 times too fast. Its 20 activation energies are off by 7 kJ/mol (42%), which missed. In that order CCSD(T), which lacks that Ti case, is off by 6%, 16%, elevenfold, eightfold and 21%. Four more cases have no calculated rate. Nearly all the rates are of silanes and germanes, and none is of Mo, W, Ru, Rh or Ir, nor of an exchange between centres, a silylation, an addition to an oxo or a transfer of O.", "In 47 random cases with a rate, most of them small, a separate search from other random starts gave one over ten times higher in 1 (2%), by 300,000 times, and over ten times lower in 2.", "DFT refines only the potential's lowest saddle for a stage, unless that fails. "], "molecules": {"Co(acac)2": {"spin": "quartet", "reacting_bonds": ["Co–O 1.95 Å, order 0.48; summed over that group's 2 donor atoms, 0.97"], "charges_e": ["Co +0.43"], "dipole_D": 0.01, "symmetry_number": 4}, "Si2H6": {"spin": "singlet", "reacting_bonds": ["Si–Si 2.33 Å, order 0.95"], "charges_e": ["Si +0.20"], "dipole_D": 0.0, "symmetry_number": 6}, "Co(SiH3)(acac)": {"spin": "quartet", "reacting_bonds": ["Co–Si 2.39 Å, order 0.97"], "charges_e": ["Co +0.36"], "dipole_D": 5.49, "symmetry_number": 1}, "SiH3OC(CH3)(CHC(CH3)(O))": {"spin": "singlet", "reacting_bonds": ["Si–O 1.70 Å, order 0.90; summed over that group's 2 donor atoms, 1.13"], "charges_e": ["Si +0.35"], "dipole_D": 3.84, "symmetry_number": 1}}, "reaction_enthalpy_at_298_K_kJ_mol": {"ωB97M-V": 126.8, "PW6B95-D3(BJ)": 131.5, "PBE0-D3(BJ)": 137.1, "r²SCAN-D4": 135.6, "range": "10.3 kJ/mol, 8% of their mean size", "signs": "agree"}, "of_which_zero_point_kJ_mol": 3.2, "reaction_entropy_at_298_K_J_mol_K": 41.9, "ωB97M-V_reaction_free_energy_at_1_bar_kJ_mol": {"100 °C": 111.4, "200 °C": 107.6, "300 °C": 103.9, "400 °C": 100.3}, "paths": [{"whole_spin": "quartet", "tries": 288, "path": "The lowest found. A lower one may exist.", "stages": [{"saddle_between": "the reactants' complex and the products' complex, by descents on the potential, whose saddle is like this one", "imaginary_mode_cm-1": "174i", "enthalpy_over_the_free_reactants_at_298_K_kJ_mol": {"ωB97M-V": 107.9, "PW6B95-D3(BJ)": 105.2, "PBE0-D3(BJ)": 112.0, "r²SCAN-D4": 97.6, "range": "14.4 kJ/mol, 14% of their mean size", "signs": "agree"}, "of_which_zero_point_kJ_mol": 6.5, "entropy_at_298_K_J_mol_K": -172.8, "parting": ["Co–O 2.05 Å, order 0.38; summed over that group's 2 donor atoms, 0.57", "Si–Si 2.68 Å, order 0.53"], "forming": ["Co–Si 2.45 Å, order 0.59", "Si–O 1.83 Å, order 0.61"], "other_bonds_between_the_two": ["Co–Si 2.70 Å, order 0.27"], "charge_on_the_first_reactants_atoms_e": 0.15, "spin_on_them": 2.88, "structure_Å": "Co 0.00 0.00 0.00; C -3.25 2.25 1.53; H -2.74 3.22 1.47; H -4.30 2.37 1.21; H -3.21 1.92 2.57; C -2.49 1.26 0.67; O -1.29 1.06 1.02; C -3.14 0.64 -0.42; H -4.19 0.91 -0.59; C -2.57 -0.31 -1.27; C -3.41 -0.93 -2.36; H -2.94 -0.72 -3.33; H -4.44 -0.56 -2.36; H -3.42 -2.02 -2.23; O -1.37 -0.74 -1.21; C 1.13 -3.31 -2.36; H 2.10 -3.15 -2.86; H 0.35 -2.88 -3.01; H 0.95 -4.39 -2.24; C 1.11 -2.57 -1.06; O 1.33 -1.27 -1.19; C 0.88 -3.19 0.14; H 0.79 -4.28 0.15; C 0.78 -2.49 1.39; C 0.89 -3.29 2.67; H 1.96 -3.44 2.88; H 0.42 -4.28 2.57; H 0.45 -2.73 3.50; O 0.62 -1.26 1.49; Si 1.28 1.99 -0.63; H 2.49 2.34 -1.44; H 1.37 2.73 0.65; H 0.11 2.54 -1.39; Si 2.66 -0.30 -0.37; H 3.19 -1.55 0.26; H 3.14 0.68 0.66; H 3.44 0.00 -1.59"}], "lowest_complexes_found": [{"what": "the products' complex", "enthalpy_over_the_free_reactants_at_298_K_kJ_mol": {"ωB97M-V": 36.1, "PW6B95-D3(BJ)": 43.8, "PBE0-D3(BJ)": 54.4, "r²SCAN-D4": 47.0, "range": "18.3 kJ/mol, 40% of their mean size", "signs": "agree"}, "entropy_at_298_K_J_mol_K": -151.4, "parting": ["Co–O 2.06 Å, order 0.33; summed over that group's 2 donor atoms, 0.37", "Si–Si 4.28 Å, order 0.00"], "forming": ["Co–Si 2.41 Å, order 0.88", "Si–O 1.69 Å, order 0.93"], "charge_on_the_first_reactants_atoms_e": 0.16, "spin_on_them": 2.9}]}], "rates": {"°C": [100, 200, 300, 400], "log10_rate_constant_cm3_per_molecule_and_s": {"ωB97M-V": [-30.6, -27.3, -25.1, -23.5], "PW6B95-D3(BJ)": [-30.2, -27.0, -24.8, -23.3], "PBE0-D3(BJ)": [-31.2, -27.7, -25.4, -23.8], "r²SCAN-D4": [-29.2, -26.1, -24.1, -22.7], "range": [2.0, 1.6, 1.3, 1.1]}, "ωB97M-V_log10_chance_per_collision": [-21.1, -17.8, -15.7, -14.1], "ωB97M-V_limited_at_300_°C_by": "a saddle", "ωB97M-V_tunnelling_factor_at_the_highest_saddle": [1.0, 1.0, 1.0, 1.0]}, "run_times": ["search over shapes, conformers and spins, with the learned potential OrbMol-v2 (29 atoms): 114 s on 16 vCPUs (Intel Xeon).", "ωB97X-D3(BJ) relaxations and vibrations, and single points in four functionals, in PySCF (29 atoms): 11,269 s on 16 vCPUs (Intel Xeon).", "search over shapes, conformers and spins, with the learned potential OrbMol-v2, 3 runs (8 to 19 atoms): 16 to 99 s each on 4 vCPUs (AMD EPYC, Intel Xeon).", "ωB97X-D3(BJ) relaxations and vibrations, and single points in four functionals, in PySCF (8 atoms): 60 s on 4 vCPUs (AMD EPYC).", "ωB97X-D3(BJ) relaxations and vibrations, and single points in four functionals, in PySCF, 2 runs (18 to 19 atoms): 952 to 8,789 s each on 8 vCPUs (AMD EPYC).", "search for a reaction's path, with the learned potential OrbMol-v2, 2 runs (37 atoms): 2,819 to 5,466 s each on 16 vCPUs (AMD EPYC).", "ωB97X-D3(BJ) saddle search and vibrations, and single points in four functionals, in PySCF (37 atoms): 17,274 s on 32 vCPUs (Intel Xeon).", "ωB97X-D3(BJ) relaxation of a complex, its vibrations, and single points in four functionals, in PySCF (37 atoms): 30,079 s on 32 vCPUs (Intel Xeon)."]}